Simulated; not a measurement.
{"material": "R-3m MgAl₂Se₄(0001) on Pmn2₁ Cu₂HgSiSe₄(010)", "family": "junctions of semiconductors and insulators", "design": {"substrate": "Cu2HgSiSe4", "film": "MgAl2Se4", "fit": 1}, "method": "One abrupt interface between two stoichiometric slabs in vacuum, at 0 K, with the film strained to the substrate. Indices are on the axes of each space group's standard setting. Each crystal was relaxed beforehand in r²SCAN+rVV10 in VASP. The learned potential PET-MAD ranked its faces and endings, and with D3 chose the arrangement, and but for magnetic metals and some other magnets set the film's thinning and inner displacements and each slab's far face, which DFT holds as they are. r²SCAN+rVV10 in our DFT code (PAW, 480 eV, dipole correction) relaxed up to 6 Å on each side of the interface, and the same atoms of each slab alone, for up to three pairs of endings. The values are those of the pair with the highest work of separation less the cost of its two cuts, which is the potential's less what the bare slabs gain in DFT. Band edges are those of the unstrained bulk crystals in HSE06, plus any spin–orbit shift from r²SCAN in VASP, lined up by the atoms' potentials in each slab's middle, and followed to the interface along any field there.", "check_against_measurements": {"summary": "The valence offsets were compared with published measurements on 103 pairs, whatever face was measured, and the conduction offsets on 40, many of them derived from measured gaps. They were 0.91 and 0.93 eV off (root mean square). Half of the valence offsets were within 0.38 eV, but 19 missed by over 1 eV, and the worst by 3.9 eV. Sorted afterwards, those with a face that is said to be made neutral by a partly filled plane, or with a warning of a field, did no better than predicting no change, and those with a gap of over 6 eV were about 1.2 eV off. The work and the dipole are unchecked. About a fifth of the library was added after this comparison: most of its magnets, ordered alloys and semimetals, every crystal of over 24 atoms, and those with Pr, Nd or a noble gas.", "properties": {"valence offset": {"bar": "missed, with a mean error in a change of 0.92 eV, against a bar of 0.35 and 1.76 for predicting no change", "least_change_taken_as_resolved": "0.95 eV"}, "conduction offset": {"bar": "missed, with a mean error in a change of 0.70 eV, against a bar of 0.35 and 1.42 for predicting no change", "least_change_taken_as_resolved": "0.95 eV"}}}, "known_limit": "Our DFT code often warns that a k-mesh, which is shifted off Γ, lacks the crystal's symmetry. For 107 bulk crystals with that warning, the HSE06 gaps were within 0.1 eV of VASP's. Its effect on the slabs is untested.", "warnings": ["Spin–orbit coupling may close or invert Cu₂HgSiSe₄'s gap, which these edges don't allow for, so they may be out by a few tenths of an eV.", "Nothing tests how far the two crystals would react in time, or whether this interface could be grown. Other faces, endings or oxygen contents can give very different values."], "substrate": {"formula": "Cu2HgSiSe4", "space_group": "Pmn2_1", "lattice_lengths_A": [8.003, 6.772, 6.574], "face": "(010)", "cells_in_the_ending": 1, "outer_planes_before_relaxing": "Cu₂Se₂, SiSe at 1.0 Å, HgSe at 1.3 Å", "on_the_relaxed_bare_face": "each element's outermost atom lies at a depth of 0.0 Å for Se, 0.9 Å for Cu, 1.2 Å for Si and 1.3 Å for Hg", "hse06_gap_eV": 1.04, "r2scan_rvv10_gap_without_spin_orbit_coupling_eV": 0.31, "spin_orbit_coupling_included": true, "bare_ionisation_energy_eV": 5.53, "bare_electron_affinity_eV": 4.49}, "film": {"formula": "MgAl2Se4", "space_group": "R-3m", "lattice_lengths_A": [3.874, 3.874, 38.571], "face": "(0001)", "cells_in_the_ending": 1, "outer_planes_before_relaxing": "Se, Al at 1.1 Å", "on_the_relaxed_bare_face": "each element's outermost atom lies at a depth of 0.0 Å for Se, 1.1 Å for Al and 4.8 Å for Mg", "note": "The lattice lengths are the unstrained crystal's, and the bare levels the strained film's.", "hse06_gap_eV": 1.96, "r2scan_rvv10_gap_without_spin_orbit_coupling_eV": 1.75, "spin_orbit_coupling_included": true, "bare_ionisation_energy_eV": 5.41, "bare_electron_affinity_eV": 3.45}, "fit": "4 cells of MgAl₂Se₄(0001) on 1 of Cu₂HgSiSe₄(010), with [10-10] along [001], in 52.6 Å² and 120 atoms; the film is strained by +3.3% and −2.0% in the plane and +0.0% along its normal", "values": {"valence_offset_eV": 0.08, "conduction_offset_eV": 1.0, "work_of_separation_J_per_m2": 0.24, "shortest_distance_across_A": 3.58, "interface_dipole_eV": -0.04, "alignment": "between types I and II, as the two valence edges are nearly level"}, "standard_errors": {}, "definitions": {"valence_offset_eV": "The film's valence edge less the substrate's.", "conduction_offset_eV": "The film's conduction edge less the substrate's.", "work_of_separation_J_per_m2": "The energy to part the interface into two relaxed slabs, with the film still strained.", "shortest_distance_across_A": "The shortest distance between an atom of the substrate and one of the film.", "interface_dipole_eV": "How far joining raises the film's levels against the substrate's, from where a common vacuum level puts them."}, "search": ["the learned potential PET-MAD, with D3's dispersion, relaxed 32 placings, and has a work of separation of 0.25 J/m² for this one", "Cu₂HgSiSe₄ ends, before relaxing and in one cell of its face, in Cu₂Se₂, SiSe at 1.0 Å, HgSe at 1.3 Å", "MgAl₂Se₄ ends, before relaxing and in one cell of its face, in Se, Al at 1.1 Å"], "other_endings": [], "bonding": "shortest distance across 3.58 Å (Se–Se, the film's atom first); contacts within 1.17 times their covalent radii and 0.7 Å of both atoms' shortest: none", "structure": {"cell_A": [[6.574, 0.0, 0.0], [0.0, 8.003, 0.0], [0.0, 0.0, 64.0]], "symbols": "Se Se Cu Cu Se Si Hg Se Se Hg Si Se Cu Cu Se Se Se Se Cu Cu Se Si Hg Se Se Hg Si Se Cu Cu Se Se Se Se Cu Cu Se Si Hg Se Se Hg Si Se Cu Cu Se Se Se Se Cu Cu Se Si Hg Se Se Hg Si Se Cu Cu Se Se Se Al Se Mg Se Al Se Se Al Se Mg Se Al Se Se Al Se Mg Se Al Se Se Al Se Mg Se Al Se Se Al Se Mg Se Al Se Se Al Se Mg Se Al Se Se Al Se Mg Se Al Se Se Al Se Mg Se Al Se", "substrate_atoms": 64, "positions_from_the_learned_potential_A": [[0.91, 2.2, 6.87], [0.91, 5.8, 6.87], [3.06, 2.07, 7.75], [3.06, 5.92, 7.74], [4.38, 4.0, 7.6], [0.09, 4.0, 8.01], [0.13, 0.01, 8.17], [3.99, 8.0, 8.31], [0.62, 4.0, 10.26], [3.29, 4.0, 10.14], [3.33, 8.0, 10.49], [1.05, 8.0, 10.69], [0.01, 2.01, 11.44], [0.01, 5.99, 11.44], [4.2, 1.81, 11.57], [4.2, 6.19, 11.57], [0.91, 2.19, 13.68], [0.91, 5.82, 13.68], [3.29, 1.99, 13.81], [3.29, 6.01, 13.81], [4.33, 4.0, 14.58], [0.05, 4.0, 14.8], [6.56, 0.0, 14.98], [3.91, 0.0, 15.0], [0.62, 4.0, 17.03], [3.28, 4.0, 17.04], [3.34, 0.0, 17.22], [1.05, 0.0, 17.44], [0.01, 2.01, 18.21], [0.01, 5.99, 18.21], [4.2, 1.81, 18.34], [4.2, 6.19, 18.34], [0.91, 2.19, 20.45], [0.91, 5.82, 20.45], [3.29, 1.99, 20.59], [3.29, 6.01, 20.59], [4.33, 4.0, 21.36], [0.05, 4.0, 21.57], [6.56, 0.0, 21.76], [3.91, 0.0, 21.77], [0.62, 4.0, 23.8], [3.28, 4.0, 23.81], [3.34, 0.0, 24.0], [1.05, 0.0, 24.21], [0.01, 2.01, 24.98], [0.01, 5.99, 24.98], [4.2, 1.81, 25.11], [4.2, 6.19, 25.11], [0.91, 2.19, 27.23], [0.91, 5.82, 27.23], [3.29, 1.98, 27.35], [3.29, 6.02, 27.35], [4.34, 4.0, 28.08], [0.04, 4.0, 28.3], [0.01, 8.0, 28.67], [3.91, 8.0, 28.52], [0.69, 4.0, 30.49], [3.37, 4.01, 30.58], [3.38, 0.01, 30.76], [1.11, 0.01, 31.22], [6.37, 1.91, 31.06], [6.37, 6.1, 31.06], [4.19, 1.83, 31.86], [4.2, 6.19, 31.86], [0.24, 0.0, 57.13], [5.75, 6.0, 56.08], [5.93, 6.01, 53.8], [0.41, 0.01, 52.37], [4.75, 0.01, 50.94], [1.53, 6.01, 48.66], [0.47, 0.01, 47.62], [4.74, 0.01, 44.28], [0.38, 0.01, 43.23], [0.46, 0.01, 40.95], [1.51, 6.01, 39.52], [5.86, 6.0, 38.1], [6.05, 6.0, 35.83], [1.68, 6.0, 34.75], [0.24, 4.0, 57.13], [5.75, 2.0, 56.08], [5.93, 2.01, 53.8], [0.41, 4.01, 52.37], [4.75, 4.01, 50.94], [1.53, 2.01, 48.66], [0.47, 4.01, 47.62], [4.74, 4.01, 44.28], [0.38, 4.01, 43.23], [0.46, 4.01, 40.95], [1.51, 2.01, 39.52], [5.86, 2.01, 38.11], [6.05, 2.0, 35.83], [1.68, 2.01, 34.75], [3.53, 2.0, 57.13], [2.46, 0.0, 56.08], [2.64, 0.01, 53.8], [3.7, 2.01, 52.37], [1.46, 2.01, 50.94], [4.82, 0.01, 48.66], [3.75, 2.01, 47.62], [1.45, 2.01, 44.28], [3.67, 2.01, 43.23], [3.74, 2.01, 40.95], [4.8, 0.01, 39.52], [2.56, 0.01, 38.08], [2.75, 0.0, 35.79], [5.0, 0.0, 34.81], [3.53, 6.01, 57.13], [2.46, 4.0, 56.08], [2.64, 4.01, 53.8], [3.7, 6.01, 52.37], [1.46, 6.01, 50.94], [4.82, 4.01, 48.66], [3.75, 6.01, 47.62], [1.45, 6.01, 44.28], [3.67, 6.01, 43.23], [3.74, 6.01, 40.95], [4.8, 4.01, 39.52], [2.57, 4.01, 38.08], [2.75, 4.0, 35.79], [4.98, 4.0, 34.77]], "relaxed_positions_A": [[0.91, 2.2, 6.87], [0.91, 5.8, 6.87], [3.06, 2.07, 7.75], [3.06, 5.92, 7.74], [4.38, 4.0, 7.6], [0.09, 4.0, 8.01], [0.13, 0.01, 8.17], [3.99, 8.0, 8.31], [0.62, 4.0, 10.26], [3.29, 4.0, 10.14], [3.33, 8.0, 10.49], [1.05, 8.0, 10.69], [0.01, 2.01, 11.44], [0.01, 5.99, 11.44], [4.2, 1.81, 11.57], [4.2, 6.19, 11.57], [0.91, 2.19, 13.68], [0.91, 5.82, 13.68], [3.29, 1.99, 13.81], [3.29, 6.01, 13.81], [4.33, 4.0, 14.58], [0.05, 4.0, 14.8], [6.56, 0.0, 14.98], [3.91, 0.0, 15.0], [0.62, 4.0, 17.03], [3.28, 4.0, 17.04], [3.34, 0.0, 17.22], [1.05, 0.0, 17.44], [0.01, 2.01, 18.21], [0.01, 5.99, 18.21], [4.2, 1.81, 18.34], [4.2, 6.19, 18.34], [0.91, 2.19, 20.45], [0.91, 5.82, 20.45], [3.29, 1.99, 20.59], [3.29, 6.01, 20.59], [4.33, 4.0, 21.36], [0.05, 4.0, 21.57], [6.56, 0.0, 21.76], [3.91, 0.0, 21.77], [0.62, 4.0, 23.8], [3.28, 4.0, 23.81], [3.34, 0.0, 24.0], [1.05, 0.0, 24.21], [0.01, 2.01, 24.98], [0.01, 5.99, 24.98], [4.2, 1.81, 25.11], [4.2, 6.19, 25.11], [0.91, 2.19, 27.23], [0.91, 5.82, 27.23], [3.29, 1.98, 27.35], [3.29, 6.02, 27.35], [4.34, 4.0, 28.07], [0.05, 4.0, 28.32], [0.03, 8.0, 28.64], [3.92, 8.0, 28.5], [0.7, 4.0, 30.52], [3.4, 4.01, 30.57], [3.38, 0.0, 30.73], [1.1, 0.0, 31.18], [6.37, 1.92, 31.09], [6.37, 6.09, 31.09], [4.18, 1.82, 31.86], [4.18, 6.19, 31.86], [0.27, 0.0, 57.16], [5.77, 6.0, 56.11], [5.96, 6.0, 53.83], [0.44, 0.0, 52.4], [4.78, 0.0, 50.97], [1.56, 6.01, 48.69], [0.49, 0.01, 47.65], [4.76, 0.01, 44.3], [0.41, 0.01, 43.26], [0.48, 0.0, 40.97], [1.54, 6.01, 39.55], [5.88, 6.0, 38.13], [6.04, 6.0, 35.85], [1.67, 6.0, 34.77], [0.27, 4.0, 57.16], [5.77, 2.0, 56.11], [5.96, 2.0, 53.83], [0.44, 4.01, 52.4], [4.78, 4.01, 50.97], [1.56, 2.01, 48.69], [0.49, 4.01, 47.65], [4.76, 4.01, 44.3], [0.41, 4.01, 43.26], [0.48, 4.0, 40.97], [1.54, 2.0, 39.55], [5.88, 2.01, 38.13], [6.04, 2.01, 35.85], [1.67, 2.01, 34.77], [3.55, 2.0, 57.16], [2.49, -0.0, 56.11], [2.67, 0.0, 53.83], [3.73, 2.0, 52.4], [1.49, 2.01, 50.97], [4.85, 0.01, 48.69], [3.78, 2.01, 47.65], [1.48, 2.01, 44.3], [3.7, 2.01, 43.26], [3.77, 2.0, 40.97], [4.82, 0.0, 39.55], [2.58, 0.0, 38.1], [2.74, 0.0, 35.82], [4.99, 0.0, 34.84], [3.55, 6.0, 57.16], [2.49, 4.0, 56.11], [2.67, 4.0, 53.83], [3.73, 6.01, 52.4], [1.49, 6.01, 50.97], [4.85, 4.01, 48.69], [3.78, 6.01, 47.65], [1.48, 6.01, 44.3], [3.7, 6.01, 43.26], [3.77, 6.01, 40.97], [4.82, 4.01, 39.55], [2.59, 4.01, 38.1], [2.74, 4.0, 35.82], [4.98, 4.0, 34.79]], "largest_force_eV_per_A": 0.013}, "run_times": ["structure search with the learned potential PET-MAD and D3 (120 atoms): 189 s on 16 vCPUs (AMD EPYC).", "r²SCAN+rVV10 potentials and edges of a bulk crystal in our DFT code, 2 runs (7 to 16 atoms): 10 to 11 s each on 16 vCPUs (AMD EPYC).", "HSE06 band edges of a bulk crystal in our DFT code, 2 runs (7 to 16 atoms): 10 to 12 s each on 16 vCPUs (AMD EPYC).", "r²SCAN+rVV10 relaxation of a slab in our DFT code, 3 runs (56 to 120 atoms): 94 to 273 s each on 16 vCPUs (AMD EPYC).", "r²SCAN+rVV10 single point of a slab in our DFT code, 3 runs (56 to 120 atoms): 43 to 217 s each on 16 vCPUs (AMD EPYC)."]}